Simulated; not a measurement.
{"formula": "Cs2LuF5", "space_group": "C2/m", "property": "phonon spectrum", "method": {"name": "harmonic phonons by finite displacements in r²SCAN", "program": "The DFT code for the forces and phonopy 4.13 for the interpolation, with our own scripts for the force constants and sums", "known_error": "In our tests of r²SCAN on insulators without moments, the highest optical frequency at Γ, without any longitudinal shift, was typically 1.3% from the measured one (91 crystals) and the entropy at 298 K 1.2% (62), with nine in ten within about 6 and 4%, but one soft polar mode was 30% too low."}, "notes": ["The force constants are from frozen waves at 6 distinct wavevectors, on a superlattice that is at least 12 Å across.", "The LO–TO splitting is from Born charges and ε∞ found by perturbation theory with r²SCAN.", "The sums over the modes are given whether or not the crystal survives to each temperature, and leave out anharmonicity and thermal expansion.", "An instability between the calculated wavevectors could be missed, as could a weak one to a uniform strain.", "The Debye temperature is that of a Debye spectrum with the same mean frequency, and can lie far from the usual one, which rests on the sound waves.", "The dispersion's lines are in the reciprocal axes of the conventional cell, and run from Γ up to the wave that doubles the primitive cell. A point with * is interpolated, which is least sure for the lowest branches, and can make a real mode imaginary. At ζ = 0 the longitudinal modes have their shift for that direction.", "Wavevectors q are in the reciprocal axes of the conventional cell.", "The remaining notes are on the crystal's structure and ground state.", "r²SCAN puts Lu's filled 4f levels above fluorine's 2p band, so a fluoride's gap can be too narrow in r²SCAN. In our tests two Lu fluorides' gaps lay 1.2 to 1.3 eV under those with Y in place of Lu, against 0.2 to 0.3 in HSE06.", "The gap of a halide in r²SCAN is typically 25 to 35% too narrow, by our tests."], "values": {"has_imaginary_modes": false, "highest_frequency_cm-1": 514, "optical_frequencies_at_gamma_cm-1": [38, 47, 50, 56, 57, 63, 65, 66, 69, 78, 79, 80, 81, 86, 90, 95, 101, 107, 112, 114, 123, 129, 130, 141, 153, 156, 157, 159, 169, 174, 200, 213, 215, 218, 231, 373, 374, 383, 392, 404, 405, 408, 421, 469, 513], "frequencies_at_zone_boundary_cm-1": {"q = (1, 0, 1/2)": [30, 32, 45, 49, 56, 56, 60, 61, 63, 65, 66, 68, 68, 70, 75, 76, 85, 86, 92, 100, 107, 111, 118, 126, 126, 132, 144, 153, 154, 156, 158, 173, 202, 204, 213, 215, 223, 230, 380, 384, 388, 392, 404, 412, 421, 442, 471, 513], "q = (0, 0, 1/2)": [31, 32, 35, 43, 53, 55, 58, 58, 64, 66, 67, 69, 70, 75, 80, 82, 83, 90, 92, 105, 110, 112, 114, 115, 121, 128, 135, 158, 162, 164, 173, 174, 200, 209, 212, 218, 218, 228, 373, 376, 391, 392, 405, 421, 422, 422, 478, 514], "q = (1, 0, 0)": [33, 37, 38, 49, 50, 54, 58, 60, 63, 64, 65, 67, 70, 70, 77, 81, 81, 85, 100, 104, 108, 111, 115, 116, 125, 127, 130, 156, 164, 166, 167, 177, 189, 206, 211, 214, 219, 232, 375, 380, 391, 406, 406, 411, 420, 431, 476, 514], "q = (1/2, 1/2, 0)": [37, 41, 42, 43, 47, 53, 54, 57, 61, 61, 68, 71, 74, 79, 79, 85, 89, 91, 95, 97, 112, 116, 120, 123, 130, 139, 143, 145, 164, 168, 171, 181, 182, 204, 212, 214, 232, 233, 376, 378, 390, 392, 402, 403, 418, 439, 497, 498], "q = (1/2, 1/2, 1/2)": [41, 45, 46, 51, 52, 53, 54, 56, 59, 60, 67, 69, 77, 79, 84, 84, 90, 91, 93, 97, 109, 114, 119, 121, 130, 137, 145, 150, 156, 162, 172, 184, 190, 202, 212, 216, 229, 231, 376, 379, 387, 388, 400, 410, 420, 435, 496, 497]}, "dispersion_cm-1": {"(ζ, 0, 0)": {"ζ = 0": [0, 0, 0, 38, 47, 50, 56, 57, 63, 65, 66, 69, 78, 79, 80, 86, 86, 90, 101, 103, 107, 112, 114, 123, 129, 130, 141, 156, 157, 159, 164, 174, 193, 200, 213, 215, 225, 234, 374, 380, 392, 404, 405, 406, 421, 441, 469, 513], "ζ = 1/2*": [21, 22, 38, 41, 49, 51, 57, 57, 62, 64, 66, 67, 74, 74, 77, 85, 86, 87, 101, 102, 107, 112, 116, 122, 124, 129, 135, 156, 159, 163, 166, 175, 190, 207, 211, 212, 223, 233, 375, 380, 391, 405, 405, 409, 421, 436, 473, 513], "ζ = 1": [33, 37, 38, 49, 50, 54, 58, 60, 63, 64, 65, 67, 70, 70, 77, 81, 81, 85, 100, 104, 108, 111, 115, 116, 125, 127, 130, 156, 164, 166, 167, 177, 189, 206, 211, 214, 219, 232, 375, 380, 391, 406, 406, 411, 420, 431, 476, 514]}, "(0, ζ, 0)": {"ζ = 0": [0, 0, 0, 38, 47, 50, 57, 58, 63, 65, 66, 70, 78, 79, 80, 81, 90, 95, 99, 101, 107, 112, 114, 127, 129, 130, 142, 153, 157, 159, 169, 174, 200, 210, 215, 216, 219, 231, 373, 374, 383, 404, 405, 408, 421, 449, 469, 513], "ζ = 1/2*": [36, 42, 43, 44, 46, 53, 54, 57, 61, 64, 67, 69, 72, 78, 82, 85, 90, 92, 93, 96, 111, 117, 120, 123, 130, 137, 142, 150, 161, 169, 171, 181, 183, 203, 212, 216, 230, 234, 374, 382, 387, 392, 401, 403, 419, 439, 497, 498], "ζ = 1": [33, 37, 38, 49, 50, 54, 58, 60, 63, 64, 65, 67, 70, 70, 77, 81, 81, 85, 100, 104, 108, 111, 115, 116, 125, 127, 130, 156, 164, 166, 167, 177, 189, 206, 211, 214, 219, 232, 375, 380, 391, 406, 406, 411, 420, 431, 476, 514]}, "(0, 0, ζ)": {"ζ = 0": [0, 0, 0, 38, 47, 50, 56, 57, 65, 65, 66, 69, 78, 79, 80, 86, 90, 90, 95, 101, 107, 112, 114, 123, 130, 130, 141, 156, 157, 159, 166, 174, 200, 213, 215, 215, 220, 231, 374, 374, 392, 393, 404, 405, 421, 451, 469, 513], "ζ = 1/4*": [18, 20, 31, 42, 48, 51, 55, 57, 66, 67, 67, 68, 76, 78, 81, 83, 86, 89, 95, 104, 107, 112, 114, 122, 122, 129, 138, 156, 161, 161, 169, 174, 201, 211, 213, 217, 219, 230, 373, 375, 391, 392, 405, 409, 421, 439, 475, 513], "ζ = 1/2": [31, 32, 35, 43, 53, 55, 58, 58, 64, 66, 67, 69, 70, 75, 80, 82, 83, 90, 92, 105, 110, 112, 114, 115, 121, 128, 135, 158, 162, 164, 173, 174, 200, 209, 212, 218, 218, 228, 373, 376, 391, 392, 405, 421, 422, 422, 478, 514]}}, "density_of_states": {"bin_width_cm-1": 40, "percent_of_modes": [4, 27, 17, 12, 9, 11, 0, 0, 0, 8, 8, 1, 3]}, "mean_frequency_cm-1": 177, "mean_frequency_by_element_cm-1": {"Cs": 64, "Lu": 135, "F": 230}, "debye_temperature_of_the_mean_frequency_K": 339, "widest_gap_cm-1": 139, "branch_groups": [{"branches": 38, "range_cm-1": [0, 234], "kinetic_energy_percent": {"F": 55, "Cs": 32, "Lu": 14}}, {"branches": 8, "range_cm-1": [373, 452], "kinetic_energy_percent": {"F": 91}}, {"branches": 2, "range_cm-1": [469, 514], "kinetic_energy_percent": {"F": 99}}], "zero_point_energy_meV_per_atom": 32.9, "vibrational_free_energy_meV_per_atom": {"50 K": 32, "100 K": 26, "200 K": 3, "298 K": -31, "600 K": -177, "1000 K": -428}, "vibrational_entropy_J_per_K_mol_atoms": {"50 K": 6.5, "100 K": 15.5, "200 K": 28.5, "298 K": 37.3, "600 K": 53.9, "1000 K": 66.5}, "isochoric_heat_capacity_J_per_K_mol_atoms": {"50 K": 9.9, "100 K": 16.1, "200 K": 21.0, "298 K": 22.9, "600 K": 24.4, "1000 K": 24.7}, "isochoric_specific_heat_at_298_K_J_per_g_K": 0.342, "mean_on_site_force_constant_N_per_m": {"Cs": 36, "Lu": 309, "F": 80}, "rms_displacement_along_one_axis_at_298_K_Å": {"Cs": 0.139, "Lu": 0.103, "F": 0.161}, "rms_displacement_along_one_axis_at_0_K_Å": {"Cs": 0.047, "Lu": 0.035, "F": 0.076}, "rms_displacement_by_axis_at_298_K_Å": {"Cs": {"a": 0.131, "b": 0.141, "c": 0.14}, "Lu": {"a": 0.108, "b": 0.099, "c": 0.101}, "F": {"a": 0.156, "b": 0.164, "c": 0.161}}}, "structure": {"cell": {"a": 14.814, "b": 6.353, "c": 8.135, "beta": 119.7}, "sites": [["Cs", "4i", 0.0209, 0, 0.7549], ["Cs", "4i", 0.332, 0, 0.7231], ["Lu", "4i", 0.3149, 0, 0.2168], ["F", "4e", 0.25, 0.25, 0], ["F", "4i", 0.1655, 0, 0.1949], ["F", "4i", 0.4398, 0, 0.161], ["F", "8j", 0.1332, 0.2605, 0.5802]], "relaxed_in": "r²SCAN", "starting_structure": "a guess, made by putting other elements into another crystal's structure, and relaxing or resizing it with learned potentials"}, "ground_state": {"method": "r²SCAN", "program": "dft", "energy_above_hull_meV_per_atom": 0, "magnetic_order": "none"}, "notes_on_the_results": {"notes": ["The optical frequencies at Γ are without the shift of the longitudinal modes, which takes none above the highest.", "The zone's boundary is listed only where a wave doubles the cell. The softest mode there has 46% of its kinetic energy on Lu, 31% on Cs and 23% on F, and moves the atoms mostly along b. F moves furthest."]}, "run_times": {"this_property": ["r²SCAN single point, 33 runs (16 atoms, 48 k-points): 12 to 16 s each on 4 vCPUs (AMD EPYC), summing to 8.3 min.", "r²SCAN single point, 97 runs (32 atoms, 24 k-points): 9 to 46 s each on 16 vCPUs, summing to 23 min.", "r²SCAN DFPT permittivity and Born charges with their ground state (16 atoms, 36 k-points, further k-points of its own for the field's response): 19 s on 16 vCPUs (Intel Xeon).", "phonopy, phonon spectrum and thermal properties from given force constants (16 atoms): 6 s on 4 vCPUs (AMD EPYC).", "phonopy, phonon density of states from given force constants (16 atoms): 3 s on 4 vCPUs (AMD EPYC).", "phonopy, phonon dispersion from given force constants (16 atoms): 2 s on 4 vCPUs (AMD EPYC).", "Together these used 6.7 vCPU-hours."]}}